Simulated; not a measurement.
{"material": "Fm-3m CrN(100) on F-43m ZnSe(110)", "family": "junctions of semiconductors and insulators", "design": {"substrate": "ZnSe", "film": "CrN", "fit": 1}, "method": "One abrupt interface between two stoichiometric slabs in vacuum, at 0 K, with the film strained to the substrate. Indices are on the axes of each space group's standard setting. Each crystal was relaxed beforehand in r²SCAN+rVV10 in VASP. The learned potential PET-MAD ranked its faces and endings, and with D3 chose the arrangement, and but for magnetic metals and some other magnets set the film's thinning and inner displacements and each slab's far face, which DFT holds as they are. r²SCAN+rVV10 in our DFT code (PAW, 480 eV, dipole correction) relaxed up to 6 Å on each side of the interface, and the same atoms of each slab alone, for up to three pairs of endings. The values are those of the pair with the highest work of separation less the cost of its two cuts, which is the potential's less what the bare slabs gain in DFT. Band edges are those of the unstrained bulk crystals in HSE06, plus any spin–orbit shift from r²SCAN in VASP, lined up by the atoms' potentials in each slab's middle, and followed to the interface along any field there.", "check_against_measurements": {"summary": "The valence offsets were compared with published measurements on 103 pairs, whatever face was measured, and the conduction offsets on 40, many of them derived from measured gaps. They were 0.91 and 0.93 eV off (root mean square). Half of the valence offsets were within 0.38 eV, but 19 missed by over 1 eV, and the worst by 3.9 eV. Sorted afterwards, those with a face that is said to be made neutral by a partly filled plane, or with a warning of a field, did no better than predicting no change, and those with a gap of over 6 eV were about 1.2 eV off. The work and the dipole are unchecked. About a fifth of the library was added after this comparison: most of its magnets, ordered alloys and semimetals, every crystal of over 24 atoms, and those with Pr, Nd or a noble gas.", "properties": {"valence offset": {"bar": "missed, with a mean error in a change of 0.92 eV, against a bar of 0.35 and 1.76 for predicting no change", "least_change_taken_as_resolved": "0.95 eV"}, "conduction offset": {"bar": "missed, with a mean error in a change of 0.70 eV, against a bar of 0.35 and 1.42 for predicting no change", "least_change_taken_as_resolved": "0.95 eV"}}}, "known_limit": "Our DFT code often warns that a k-mesh, which is shifted off Γ, lacks the crystal's symmetry. For 107 bulk crystals with that warning, the HSE06 gaps were within 0.1 eV of VASP's. Its effect on the slabs is untested.", "warnings": ["Real CrN has another antiferromagnetic order than this one.", "HSE06 can miss a magnet's gap by over 1 eV. It makes those of iron(III)'s and chromium(III)'s oxides too wide, and those of manganese(II)'s compounds too narrow.", "Nothing tests how far the two crystals would react in time, or whether this interface could be grown. Other faces, endings or oxygen contents can give very different values."], "substrate": {"formula": "ZnSe", "space_group": "F-43m", "lattice_lengths_A": [5.645, 5.645, 5.645], "face": "(110)", "cells_in_the_ending": 1, "outer_planes_before_relaxing": "ZnSe, ZnSe at 2.0 Å", "on_the_relaxed_bare_face": "each element's outermost atom lies at a depth of 0.0 Å for Se and 0.6 Å for Zn", "hse06_gap_eV": 2.34, "r2scan_rvv10_gap_without_spin_orbit_coupling_eV": 1.87, "spin_orbit_coupling_included": true, "bare_ionisation_energy_eV": 6.18, "bare_electron_affinity_eV": 3.84}, "film": {"formula": "CrN", "space_group": "Fm-3m", "lattice_lengths_A": [4.15, 4.15, 4.15], "face": "(100)", "cells_in_the_ending": 1, "outer_planes_before_relaxing": "Cr₂N₂, Cr₂N₂ at 2.1 Å", "on_the_relaxed_bare_face": "each element's outermost atom lies at a depth of 0.0 Å for N and 0.1 Å for Cr", "space_group_note": "The group is that without the spins. The cell was relaxed in a magnetic order of lower symmetry.", "note": "The lattice lengths are the unstrained crystal's, and the bare levels the strained film's.", "hse06_gap_eV": 1.62, "r2scan_rvv10_gap_without_spin_orbit_coupling_eV": 0.29, "spin_orbit_coupling_included": false, "bare_ionisation_energy_eV": 4.88, "bare_electron_affinity_eV": 3.26}, "fit": "4 cells of CrN(100) on 3 of ZnSe(110), with [01-1] along [001], in 67.6 Å² and 236 atoms; the film is strained by +0.3% and −2.1% in the plane and +1.0% along its normal", "values": {"valence_offset_eV": 0.61, "conduction_offset_eV": -0.12, "work_of_separation_J_per_m2": 0.61, "shortest_distance_across_A": 2.06, "interface_dipole_eV": -0.69, "alignment": "between types I and II, as the two conduction edges are nearly level"}, "standard_errors": {}, "definitions": {"valence_offset_eV": "The film's valence edge less the substrate's.", "conduction_offset_eV": "The film's conduction edge less the substrate's.", "work_of_separation_J_per_m2": "The energy to part the interface into two relaxed slabs, with the film still strained.", "shortest_distance_across_A": "The shortest distance between an atom of the substrate and one of the film.", "interface_dipole_eV": "How far joining raises the film's levels against the substrate's, from where a common vacuum level puts them."}, "search": ["the learned potential PET-MAD, with D3's dispersion, relaxed 32 placings, and has a work of separation of 0.43 J/m² for this one", "ZnSe ends, before relaxing and in one cell of its face, in ZnSe, ZnSe at 2.0 Å", "CrN ends, before relaxing and in one cell of its face, in Cr₂N₂, Cr₂N₂ at 2.1 Å", "the potential has no spin, and was given Al in place of Cr", "in the search, magnetic CrN kept its bulk's structure throughout"], "other_endings": [], "bonding": "shortest distance across 2.06 Å (N–Zn, the film's atom first); contacts within 1.17 times their covalent radii and 0.7 Å of both atoms' shortest: N–Zn 1.5 per nm² at 2.06 Å, Cr–Se 5.9 per nm² at 2.59–3.00 Å", "magnetism": ["bulk CrN is antiferromagnetic, with 2.8 µB on Cr, which came lowest from 3 collinear starts in VASP's r²SCAN before it was relaxed, by 23 meV for each magnetic atom; longer and non-collinear orders weren't tried, and the real crystal's may differ", "in our DFT code's spheres, which differ from VASP's, its magnetic atoms nearest the interface have 2.3 µB on Cr, against 2.3 µB on Cr at the bare face; inside the slab they have 2.3 µB on Cr", "CrN's cells are counted as magnetic ones, and its slab's moments needn't cancel", "with spins started as in the bulk, the joined cell has 0.0 µB, and its parts 0.0"], "moments_of_the_structures_atoms_bohr_magnetons": [0.0, 0.0, -0.0, 0.0, 0.0, 0.0, -0.0, 0.0, 0.0, -0.0, -0.0, 0.0, 0.0, -0.0, -0.0, 0.0, 0.0, -0.0, -0.0, 0.02, -0.0, 0.0, 0.0, 0.0, 0.0, 0.0, 0.0, 0.0, 0.0, 0.0, 0.0, 0.0, 0.0, -0.0, 0.0, 0.0, 0.0, -0.0, -0.0, 0.01, 0.0, 0.0, 0.0, 0.0, 0.0, 0.0, 0.0, 0.0, 0.0, 0.0, 0.0, 0.0, 0.0, -0.0, 0.0, 0.0, 0.0, -0.0, -0.0, 0.01, 2.39, -0.01, -2.39, 0.01, 2.33, 0.04, -2.33, -0.04, 2.34, -0.0, -2.34, 0.0, 2.34, -0.0, -2.34, 0.0, 2.34, -0.0, -2.34, -0.0, 2.34, -0.0, -2.34, -0.0, 2.34, 0.0, -2.34, 0.0, 2.34, -0.0, -2.34, -0.0, 2.33, -0.02, -2.33, -0.01, 2.32, -0.04, -2.27, 0.01, 2.3, 0.0, -2.34, 0.01, 2.39, -0.01, -2.39, 0.01, 2.33, 0.04, -2.33, -0.04, 2.34, -0.0, -2.34, 0.0, 2.34, -0.0, -2.34, 0.0, 2.34, 0.0, -2.34, -0.0, 2.34, -0.0, -2.34, -0.0, 2.34, 0.0, -2.34, -0.0, 2.32, 0.0, -2.34, -0.01, 2.33, -0.01, -2.32, -0.0, 2.3, -0.04, -2.25, 0.03, 2.29, 0.0, -2.34, 0.0, 2.39, -0.01, -2.39, 0.01, 2.33, 0.04, -2.33, -0.04, 2.34, -0.0, -2.34, 0.0, 2.34, -0.0, -2.34, 0.0, 2.34, 0.0, -2.34, -0.0, 2.34, -0.0, -2.34, -0.0, 2.34, 0.0, -2.34, -0.0, 2.31, 0.0, -2.31, -0.01, 2.33, 0.0, -2.32, -0.01, 2.25, -0.04, -2.22, 0.03, 2.27, 0.0, -2.32, 0.0, 2.39, -0.01, -2.39, 0.01, 2.33, 0.04, -2.33, -0.04, 2.34, -0.0, -2.34, 0.0, 2.34, -0.0, -2.34, 0.0, 2.34, 0.0, -2.34, -0.0, 2.34, -0.0, -2.34, -0.0, 2.34, 0.0, -2.34, -0.0, 2.33, -0.0, -2.34, -0.0, 2.33, -0.01, -2.33, -0.0, 2.3, -0.04, -2.25, 0.01, 2.27, 0.0, -2.33, 0.0], "structure": {"cell_A": [[0.0, 5.645, 0.0], [-11.974, 0.0, 0.0], [0.0, 0.0, 56.0]], "symbols": "Zn Se Zn Se Zn Se Zn Se Zn Se Zn Se Zn Se Zn Se Zn Se Zn Se Zn Se Zn Se Zn Se Zn Se Zn Se Zn Se Zn Se Zn Se Zn Se Zn Se Zn Se Zn Se Zn Se Zn Se Zn Se Zn Se Zn Se Zn Se Zn Se Zn Se Cr N Cr N Cr N Cr N Cr N Cr N Cr N Cr N Cr N Cr N Cr N Cr N Cr N Cr N Cr N Cr N Cr N Cr N Cr N Cr N Cr N Cr N Cr N Cr N Cr N Cr N Cr N Cr N Cr N Cr N Cr N Cr N Cr N Cr N Cr N Cr N Cr N Cr N Cr N Cr N Cr N Cr N Cr N Cr N Cr N Cr N Cr N Cr N Cr N Cr N Cr N Cr N Cr N Cr N Cr N Cr N Cr N Cr N Cr N Cr N Cr N Cr N Cr N Cr N Cr N Cr N Cr N Cr N Cr N Cr N Cr N Cr N Cr N Cr N Cr N Cr N Cr N Cr N Cr N Cr N Cr N Cr N Cr N Cr N Cr N Cr N Cr N Cr N", "substrate_atoms": 60, "positions_from_the_learned_potential_A": [[-5.99, 3.24, 7.56], [-3.99, 4.36, 6.93], [-7.98, 5.63, 9.0], [-5.99, 1.41, 9.1], [-5.99, 2.83, 11.1], [-7.98, 4.25, 11.06], [-7.98, 0.0, 13.07], [-5.99, 1.41, 13.07], [-5.99, 2.82, 15.07], [-7.98, 4.23, 15.07], [-7.98, 0.0, 17.06], [-5.99, 1.41, 17.06], [-5.99, 2.82, 19.06], [-7.98, 4.23, 19.06], [-7.98, 0.02, 21.01], [-5.99, 1.43, 21.08], [-6.0, 2.82, 23.1], [-7.98, 4.22, 23.01], [-7.98, 0.34, 24.59], [-6.02, 1.52, 25.17], [-2.0, 3.24, 7.56], [-0.0, 4.36, 6.93], [-3.99, 5.63, 9.0], [-2.0, 1.41, 9.1], [-1.99, 2.83, 11.1], [-3.99, 4.25, 11.06], [-3.99, 0.0, 13.07], [-2.0, 1.41, 13.07], [-2.0, 2.82, 15.07], [-3.99, 4.23, 15.07], [-3.99, 0.0, 17.06], [-2.0, 1.41, 17.06], [-2.0, 2.82, 19.06], [-3.99, 4.23, 19.06], [-3.99, 0.01, 21.02], [-1.99, 1.42, 21.06], [-1.99, 2.82, 23.07], [-4.0, 4.23, 23.03], [-4.02, 0.38, 24.58], [-2.0, 1.53, 25.11], [-9.98, 3.24, 7.56], [-7.99, 4.36, 6.93], [-11.97, 5.63, 9.0], [-9.98, 1.41, 9.1], [-9.98, 2.83, 11.1], [-11.97, 4.25, 11.06], [0.0, 0.0, 13.07], [-9.98, 1.41, 13.07], [-9.98, 2.82, 15.07], [0.0, 4.23, 15.07], [0.0, 0.0, 17.06], [-9.98, 1.41, 17.06], [-9.98, 2.82, 19.06], [0.0, 4.23, 19.06], [-11.97, 0.0, 21.02], [-9.98, 1.43, 21.08], [-9.96, 2.81, 23.1], [-11.96, 4.23, 23.04], [-11.95, 0.38, 24.59], [-9.95, 1.52, 25.17], [-9.47, 2.61, 49.07], [-7.97, 1.2, 49.07], [-9.47, 5.43, 49.07], [-7.97, 4.02, 49.07], [-7.97, 1.1, 46.98], [-9.47, 5.33, 46.98], [-7.97, 3.92, 46.98], [-9.47, 2.51, 46.98], [-9.47, 5.23, 44.88], [-7.97, 3.82, 44.88], [-9.47, 2.4, 44.88], [-7.97, 0.99, 44.88], [-7.97, 3.71, 42.79], [-9.47, 2.3, 42.79], [-7.97, 0.89, 42.79], [-9.47, 5.12, 42.79], [-9.47, 2.2, 40.7], [-7.97, 0.79, 40.7], [-9.47, 5.02, 40.7], [-7.97, 3.61, 40.7], [-7.97, 0.69, 38.6], [-9.47, 4.92, 38.6], [-7.97, 3.51, 38.6], [-9.47, 2.1, 38.6], [-9.47, 4.82, 36.51], [-7.97, 3.41, 36.51], [-9.47, 2.0, 36.51], [-7.97, 0.58, 36.51], [-7.97, 3.3, 34.42], [-9.47, 1.89, 34.42], [-7.97, 0.48, 34.42], [-9.47, 4.72, 34.42], [-9.47, 1.79, 32.32], [-7.97, 0.38, 32.32], [-9.47, 4.61, 32.32], [-7.97, 3.2, 32.32], [-7.97, 0.28, 30.23], [-9.47, 4.51, 30.23], [-7.97, 3.1, 30.23], [-9.47, 1.69, 30.23], [-6.47, 4.41, 28.14], [-7.97, 3.0, 28.14], [-6.47, 1.59, 28.14], [-7.97, 0.18, 28.14], [-0.49, 2.61, 49.07], [-10.96, 1.2, 49.07], [-0.49, 5.43, 49.07], [-10.96, 4.02, 49.07], [-10.96, 1.1, 46.98], [-0.49, 5.33, 46.98], [-10.96, 3.92, 46.98], [-0.49, 2.51, 46.98], [-0.49, 5.23, 44.88], [-10.96, 3.82, 44.88], [-0.49, 2.4, 44.88], [-10.96, 0.99, 44.88], [-10.96, 3.71, 42.79], [-0.49, 2.3, 42.79], [-10.96, 0.89, 42.79], [-0.49, 5.12, 42.79], [-0.49, 2.2, 40.7], [-10.96, 0.79, 40.7], [-0.49, 5.02, 40.7], [-10.96, 3.61, 40.7], [-10.96, 0.69, 38.6], [-0.49, 4.92, 38.6], [-10.96, 3.51, 38.6], [-0.49, 2.1, 38.6], [-0.49, 4.82, 36.51], [-10.96, 3.41, 36.51], [-0.49, 2.0, 36.51], [-10.96, 0.58, 36.51], [-10.96, 3.3, 34.42], [-0.49, 1.89, 34.42], [-10.96, 0.48, 34.42], [-0.49, 4.72, 34.42], [-0.49, 1.79, 32.32], [-10.96, 0.38, 32.32], [-0.49, 4.61, 32.32], [-10.96, 3.2, 32.32], [-10.96, 0.28, 30.23], [-0.49, 4.51, 30.23], [-10.96, 3.1, 30.23], [-0.49, 1.69, 30.23], [-9.47, 4.41, 28.14], [-10.96, 3.0, 28.14], [-9.47, 1.59, 28.14], [-10.96, 0.18, 28.14], [-3.48, 2.61, 49.07], [-1.98, 1.2, 49.07], [-3.48, 5.43, 49.07], [-1.98, 4.02, 49.07], [-1.98, 1.1, 46.98], [-3.48, 5.33, 46.98], [-1.98, 3.92, 46.98], [-3.48, 2.51, 46.98], [-3.48, 5.23, 44.88], [-1.98, 3.82, 44.88], [-3.48, 2.4, 44.88], [-1.98, 0.99, 44.88], [-1.98, 3.71, 42.79], [-3.48, 2.3, 42.79], [-1.98, 0.89, 42.79], [-3.48, 5.12, 42.79], [-3.48, 2.2, 40.7], [-1.98, 0.79, 40.7], [-3.48, 5.02, 40.7], [-1.98, 3.61, 40.7], [-1.98, 0.69, 38.6], [-3.48, 4.92, 38.6], [-1.98, 3.51, 38.6], [-3.48, 2.1, 38.6], [-3.48, 4.82, 36.51], [-1.98, 3.41, 36.51], [-3.48, 2.0, 36.51], [-1.98, 0.58, 36.51], [-1.98, 3.3, 34.42], [-3.48, 1.89, 34.42], [-1.98, 0.48, 34.42], [-3.48, 4.72, 34.42], [-3.48, 1.79, 32.32], [-1.98, 0.38, 32.32], [-3.48, 4.61, 32.32], [-1.98, 3.2, 32.32], [-1.98, 0.28, 30.23], [-3.48, 4.51, 30.23], [-1.98, 3.1, 30.23], [-3.48, 1.69, 30.23], [-0.49, 4.41, 28.14], [-1.98, 3.0, 28.14], [-0.49, 1.59, 28.14], [-1.98, 0.18, 28.14], [-6.47, 2.61, 49.07], [-4.98, 1.2, 49.07], [-6.47, 5.43, 49.07], [-4.98, 4.02, 49.07], [-4.98, 1.1, 46.98], [-6.47, 5.33, 46.98], [-4.98, 3.92, 46.98], [-6.47, 2.51, 46.98], [-6.47, 5.23, 44.88], [-4.98, 3.82, 44.88], [-6.47, 2.4, 44.88], [-4.98, 0.99, 44.88], [-4.98, 3.71, 42.79], [-6.47, 2.3, 42.79], [-4.98, 0.89, 42.79], [-6.47, 5.12, 42.79], [-6.47, 2.2, 40.7], [-4.98, 0.79, 40.7], [-6.47, 5.02, 40.7], [-4.98, 3.61, 40.7], [-4.98, 0.69, 38.6], [-6.47, 4.92, 38.6], [-4.98, 3.51, 38.6], [-6.47, 2.1, 38.6], [-6.47, 4.82, 36.51], [-4.98, 3.41, 36.51], [-6.47, 2.0, 36.51], [-4.98, 0.58, 36.51], [-4.98, 3.3, 34.42], [-6.47, 1.89, 34.42], [-4.98, 0.48, 34.42], [-6.47, 4.72, 34.42], [-6.47, 1.79, 32.32], [-4.98, 0.38, 32.32], [-6.47, 4.61, 32.32], [-4.98, 3.2, 32.32], [-4.98, 0.28, 30.23], [-6.47, 4.51, 30.23], [-4.98, 3.1, 30.23], [-6.47, 1.69, 30.23], [-3.48, 4.41, 28.14], [-4.98, 3.0, 28.14], [-3.48, 1.59, 28.14], [-4.98, 0.18, 28.14]], "relaxed_positions_A": [[-5.99, 3.24, 7.56], [-3.99, 4.36, 6.93], [-7.98, 5.63, 9.0], [-5.99, 1.41, 9.1], [-5.99, 2.83, 11.1], [-7.98, 4.25, 11.06], [-7.98, 0.0, 13.07], [-5.99, 1.41, 13.07], [-5.99, 2.82, 15.07], [-7.98, 4.23, 15.07], [-7.98, 0.0, 17.06], [-5.99, 1.41, 17.06], [-5.99, 2.82, 19.06], [-7.98, 4.23, 19.06], [-7.98, 0.01, 21.08], [-5.99, 1.42, 21.05], [-6.08, 2.9, 22.99], [-7.98, 4.36, 23.16], [-7.98, 0.09, 25.3], [-6.05, 1.52, 24.96], [-2.0, 3.24, 7.56], [-0.0, 4.36, 6.93], [-3.99, 5.63, 9.0], [-2.0, 1.41, 9.1], [-1.99, 2.83, 11.1], [-3.99, 4.25, 11.06], [-3.99, 0.0, 13.07], [-2.0, 1.41, 13.07], [-2.0, 2.82, 15.07], [-3.99, 4.23, 15.07], [-3.99, 0.0, 17.06], [-2.0, 1.41, 17.06], [-2.0, 2.82, 19.06], [-3.99, 4.23, 19.06], [-3.99, 0.01, 21.06], [-2.0, 1.42, 21.04], [-2.0, 2.83, 23.04], [-4.01, 4.23, 23.06], [-4.08, 0.23, 24.83], [-2.0, 1.46, 25.02], [-9.98, 3.24, 7.56], [-7.99, 4.36, 6.93], [-11.97, 5.63, 9.0], [-9.98, 1.41, 9.1], [-9.98, 2.83, 11.1], [-11.97, 4.25, 11.06], [0.0, 0.0, 13.07], [-9.98, 1.41, 13.07], [-9.98, 2.82, 15.07], [0.0, 4.23, 15.07], [0.0, 0.0, 17.06], [-9.98, 1.41, 17.06], [-9.98, 2.82, 19.06], [0.0, 4.23, 19.06], [-11.98, 0.01, 21.06], [-9.98, 1.43, 21.05], [-9.89, 2.9, 22.99], [-11.96, 4.22, 23.06], [-11.9, 0.24, 24.81], [-9.92, 1.51, 24.96], [-9.47, 2.55, 48.45], [-7.97, 1.14, 48.45], [-9.47, 5.38, 48.45], [-7.97, 3.96, 48.45], [-7.97, 1.04, 46.36], [-9.47, 5.27, 46.36], [-7.97, 3.86, 46.36], [-9.47, 2.45, 46.36], [-9.47, 5.17, 44.26], [-7.97, 3.76, 44.26], [-9.47, 2.35, 44.26], [-7.97, 0.94, 44.26], [-7.97, 3.66, 42.17], [-9.47, 2.25, 42.17], [-7.97, 0.84, 42.17], [-9.47, 5.07, 42.17], [-9.47, 2.14, 40.08], [-7.97, 0.73, 40.08], [-9.47, 4.97, 40.08], [-7.97, 3.56, 40.08], [-7.97, 0.63, 37.99], [-9.47, 4.86, 37.99], [-7.97, 3.45, 37.99], [-9.47, 2.04, 37.99], [-9.47, 4.76, 35.89], [-7.97, 3.35, 35.89], [-9.47, 1.94, 35.89], [-7.97, 0.53, 35.89], [-7.97, 3.25, 33.8], [-9.47, 1.84, 33.8], [-7.97, 0.43, 33.8], [-9.47, 4.66, 33.8], [-9.46, 1.73, 31.71], [-7.97, 0.32, 31.69], [-9.46, 4.55, 31.73], [-7.97, 3.14, 31.74], [-7.97, 0.2, 29.62], [-9.46, 4.46, 29.61], [-7.97, 3.0, 29.62], [-9.46, 1.61, 29.62], [-6.45, 4.29, 27.63], [-7.97, 2.92, 27.6], [-6.42, 1.54, 27.52], [-7.97, 0.06, 27.36], [-0.49, 2.55, 48.45], [-10.96, 1.14, 48.45], [-0.49, 5.38, 48.45], [-10.96, 3.96, 48.45], [-10.96, 1.04, 46.36], [-0.49, 5.27, 46.36], [-10.96, 3.86, 46.36], [-0.49, 2.45, 46.36], [-0.49, 5.17, 44.26], [-10.96, 3.76, 44.26], [-0.49, 2.35, 44.26], [-10.96, 0.94, 44.26], [-10.96, 3.66, 42.17], [-0.49, 2.25, 42.17], [-10.96, 0.84, 42.17], [-0.49, 5.07, 42.17], [-0.49, 2.14, 40.08], [-10.96, 0.73, 40.08], [-0.49, 4.97, 40.08], [-10.96, 3.56, 40.08], [-10.96, 0.63, 37.99], [-0.49, 4.86, 37.99], [-10.96, 3.45, 37.99], [-0.49, 2.04, 37.99], [-0.49, 4.76, 35.89], [-10.96, 3.35, 35.89], [-0.49, 1.94, 35.89], [-10.96, 0.53, 35.89], [-10.96, 3.25, 33.8], [-0.49, 1.84, 33.8], [-10.96, 0.43, 33.8], [-0.49, 4.66, 33.8], [-0.48, 1.73, 31.74], [-10.96, 0.32, 31.73], [-0.48, 4.55, 31.75], [-10.96, 3.14, 31.76], [-10.96, 0.2, 29.65], [-0.48, 4.45, 29.66], [-10.96, 3.01, 29.66], [-0.48, 1.62, 29.66], [-9.49, 4.29, 27.64], [-11.0, 2.92, 27.66], [-9.52, 1.54, 27.52], [-11.0, 0.08, 27.56], [-3.48, 2.55, 48.45], [-1.98, 1.14, 48.45], [-3.48, 5.38, 48.45], [-1.98, 3.96, 48.45], [-1.98, 1.04, 46.36], [-3.48, 5.27, 46.36], [-1.98, 3.86, 46.36], [-3.48, 2.45, 46.36], [-3.48, 5.17, 44.26], [-1.98, 3.76, 44.26], [-3.48, 2.35, 44.26], [-1.98, 0.94, 44.26], [-1.98, 3.66, 42.17], [-3.48, 2.25, 42.17], [-1.98, 0.84, 42.17], [-3.48, 5.07, 42.17], [-3.48, 2.14, 40.08], [-1.98, 0.73, 40.08], [-3.48, 4.97, 40.08], [-1.98, 3.56, 40.08], [-1.98, 0.63, 37.99], [-3.48, 4.86, 37.99], [-1.98, 3.45, 37.99], [-3.48, 2.04, 37.99], [-3.48, 4.76, 35.89], [-1.98, 3.35, 35.89], [-3.48, 1.94, 35.89], [-1.98, 0.53, 35.89], [-1.98, 3.25, 33.8], [-3.48, 1.84, 33.8], [-1.98, 0.43, 33.8], [-3.48, 4.66, 33.8], [-3.48, 1.73, 31.74], [-1.98, 0.32, 31.77], [-3.48, 4.55, 31.75], [-1.98, 3.14, 31.77], [-1.98, 0.19, 29.7], [-3.49, 4.45, 29.66], [-1.98, 3.02, 29.7], [-3.49, 1.62, 29.66], [-0.5, 4.32, 27.69], [-1.98, 2.94, 27.72], [-0.53, 1.52, 27.64], [-1.98, 0.08, 27.71], [-6.47, 2.55, 48.45], [-4.98, 1.14, 48.45], [-6.47, 5.38, 48.45], [-4.98, 3.96, 48.45], [-4.98, 1.04, 46.36], [-6.47, 5.27, 46.36], [-4.98, 3.86, 46.36], [-6.47, 2.45, 46.36], [-6.47, 5.17, 44.26], [-4.98, 3.76, 44.26], [-6.47, 2.35, 44.26], [-4.98, 0.94, 44.26], [-4.98, 3.66, 42.17], [-6.47, 2.25, 42.17], [-4.98, 0.84, 42.17], [-6.47, 5.07, 42.17], [-6.47, 2.14, 40.08], [-4.98, 0.73, 40.08], [-6.47, 4.97, 40.08], [-4.98, 3.56, 40.08], [-4.98, 0.63, 37.99], [-6.47, 4.86, 37.99], [-4.98, 3.45, 37.99], [-6.47, 2.04, 37.99], [-6.47, 4.76, 35.89], [-4.98, 3.35, 35.89], [-6.47, 1.94, 35.89], [-4.98, 0.53, 35.89], [-4.98, 3.25, 33.8], [-6.47, 1.84, 33.8], [-4.98, 0.43, 33.8], [-6.47, 4.66, 33.8], [-6.48, 1.73, 31.71], [-4.98, 0.32, 31.73], [-6.48, 4.55, 31.73], [-4.98, 3.14, 31.76], [-4.98, 0.2, 29.65], [-6.48, 4.46, 29.6], [-4.98, 3.01, 29.66], [-6.48, 1.61, 29.62], [-3.47, 4.32, 27.69], [-4.95, 2.92, 27.66], [-3.43, 1.52, 27.64], [-4.94, 0.08, 27.55]], "largest_force_eV_per_A": 0.065}, "run_times": ["structure search with the learned potential PET-MAD and D3 (236 atoms): 337 s on 16 vCPUs (AMD EPYC).", "r²SCAN+rVV10 potentials and edges of a bulk crystal in our DFT code, 2 runs (2 to 4 atoms): 5 s each on 16 vCPUs (AMD EPYC, Intel Xeon).", "HSE06 band edges of a bulk crystal in our DFT code, 2 runs (2 to 4 atoms): 6 to 26 s each on 16 vCPUs (AMD EPYC, Intel Xeon).", "r²SCAN+rVV10 relaxation of a slab in our DFT code, 3 runs (236 atoms): 1,040 to 3,878 s each on 60 vCPUs (Intel Xeon).", "r²SCAN+rVV10 single point of a slab in our DFT code (236 atoms): 679 s on 60 vCPUs (Intel Xeon).", "r²SCAN+rVV10 relaxation of a slab in our DFT code, 2 runs (60 to 176 atoms): 100 to 1,563 s each on 16 vCPUs (Intel Xeon).", "r²SCAN+rVV10 single point of a slab in our DFT code, 2 runs (60 to 176 atoms): 72 to 603 s each on 16 vCPUs (Intel Xeon)."]}